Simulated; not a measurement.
{"property": "binding of a point defect to a dislocation", "host": "W", "host_structure": "bcc", "dislocation": "⟨100⟩ edge dislocation", "burgers_vector": "⟨100⟩, 3.15 Å long", "line": "⟨011⟩", "glide_plane": "{011}", "defect": "Mg in place of W", "series": ["Substitutes for W, and its vacancy, at the ⟨100⟩ edge dislocation in W, by defect", "Mg in place of W at the dislocations of W, by dislocation", "Substitutional Mg at the ⟨100⟩ edge dislocation in bcc elements, by host"], "definition": "The defect's energy in the perfect crystal less that at its best place found at the core, each over the same cell without it, so that a positive value means attraction. The defect is defined by the atoms added and removed, and may take any shape.", "cell": "A periodic cell of 588 atoms, 8.9 Å long along the line, has two straight dislocations of opposite sign. Each lies 20 Å from the nearest other, and the cell was strained to cancel its mean normal stresses across the line, which leaves shear stresses of up to 0.7 GPa. One dislocation takes the defect.", "method": "Plane-wave PAW DFT in our DFT code, at 0 K, with no vibrations or spin–orbit coupling. Every run has a cutoff of 330 eV (the middle of its fade, and below the program's default for many elements), with our DFT code's larger frozen core for W, and Gaussian smearing of 0.25 eV. PBEsol relaxed the structures, at its own lattice. The values in r²SCAN and RPBE are single points on those, scaled to each one's own volume. Each supercell's energy follows our DFT code's search for lower electronic states, magnetic ones included. The reference is a perfect supercell of 252 atoms with the same length along the line. Forces are under 0.02 eV/Å, with the atoms over 11 Å across the line from the defect held, on a 1×1×2 k-mesh that is shifted by a quarter step. Half-shifted meshes of 2×2×7 and 3×3×7 in the two cells, run from the same moments with no new search, change PBEsol's binding by -0.01 eV, which is added to each method's value. They also decide between places within 0.08 eV.", "search": "At the core the learned potential PET-MAD made 47 relaxations, from unlike sites and from random leaps. DFT relaxed 4 structures: the lowest of those and some sites picked for their strain or bonding. The perfect crystal was searched likewise, with 1 in DFT.", "known_errors": "This kind of calculation narrowly missed its check against measurements. r²SCAN gave 9 of 13 bindings within a factor of 1.5 (median error 18%), while H in Al, N in Fe, O in Ta and Ag in Al were 36 to 70% too weak. Differences between like cases had 13 of 16 signs right, but a median error of 53%, where 50% was allowed. That covers only the hosts Al, Fe, Ni, Cu, Ag, Ta and W. In a test with embedded-atom potentials, this cell bound a vacancy 3% more strongly in W and 0% more strongly in Fe than a cell over twice as wide. In 5 DFT repeats, a line at least half as long again changed the binding by 0.015 eV (3%) on average. In 11 random cases, a search twice as wide and from another seed changed none by over 0.03 eV (3%). On nine bindings in Al, Cu, Mo and W, eight of them in smaller cells, r²SCAN in VASP differed by 0.012 eV (2%) on average, and by at most 0.035 eV (9%). On 27 in Al, Nb and Ta it differed by 0.029 eV (4%) on average, and most for Fe, whose moments differed too: by 0.12 eV (14%) in Ta, and by 0.23 eV in Nb, where our DFT code found no binding. In 58 tests of r²SCAN, PBEsol and RPBE on small cells, these settings gave forces within 0.5% of those at 600 eV with the default cores.", "binding_energy_eV": {"PBEsol": 1.15, "r²SCAN": 1.16, "RPBE": 1.1}, "agreement": "All find attraction. They span 0.06 eV, or 5% of their mean size.", "by_place": {"about": "PBEsol's binding at each unlike place that it relaxed, on the relaxations' mesh, plus the finer meshes' change of the best place's binding. So the other rows can be 0.1 eV off.", "columns": ["x from the core's middle (Å)", "y", "the clean site's volume (% over the crystal's)", "nearest atoms", "binding (eV)"], "rows": [[0.8, 1.1, 24.5, "9 W at 2.64–3.23 Å", 1.15], [-1.0, 1.2, 22.4, "8 W at 2.65–3.25 Å", 0.92], [0.8, -1.4, -5.7, "11 W at 2.58–3.10 Å", 0.46], [16.0, -0.6, -0.1, "14 W at 2.76–3.14 Å", -0.04, "between the dislocations"]]}, "structures_in_PBEsol": {"about": "Of the main states. Atoms are given in Å from the guest, with z along the line, and at the core y normal to {011}. The crystal's nearest neighbours are 2.73 Å apart. A Löwdin charge depends on its basis, and suits only a comparison of the two places.", "clean_core": {"atoms_unlike_the_crystal's_by_common_neighbour_analysis_in_4.46_ang_of_line": {"other": 10}}, "at_the_core": {"ang_from_the_core's_middle": 1.4, "side": "away from the extra half-plane (stretched)", "clean_site's_Voronoi_volume_percent_over_the_crystal's": 24.5, "nearest_atoms": "9 W at 2.64–3.23 Å", "ang_off_its_site": 0.66, "host_atoms_that_moved_over_0.3_bonds": 0, "Lowdin_charge_e": 1.14, "moment_added_to_the_cell_muB": 0.0, "atoms": ["Mg 0.00 0.00 0.00", "W 0.00 -2.64 0.00", "W -1.83 2.15 0.00", "W 1.89 2.13 0.00", "W 0.04 2.02 -2.21", "W 0.04 2.02 2.21", "W 2.31 0.05 -2.24", "W 2.31 0.05 2.24", "W -2.29 0.11 -2.27", "W -2.29 0.11 2.27", "W -1.40 -2.35 -2.22", "W 1.36 -2.35 -2.24", "W -1.40 -2.35 2.22", "W 1.36 -2.35 2.24", "W -2.80 -2.17 0.00", "W 2.79 -2.21 0.00", "W -3.91 0.17 0.00", "W 3.93 0.11 0.00"]}, "in_the_perfect_crystal": {"nearest_atoms": "14 W at 2.77–3.13 Å", "ang_off_its_site": 0.0, "host_atoms_that_moved_over_0.3_bonds": 0, "Lowdin_charge_e": 1.2, "moment_added_to_the_cell_muB": 0.0, "atoms": ["Mg 0.00 0.00 0.00", "W 1.60 2.26 0.00", "W -1.60 -2.26 0.00", "W 1.60 0.00 -2.26", "W -1.60 0.00 -2.26", "W -1.60 0.00 2.26", "W 1.60 0.00 2.26", "W 1.60 -2.26 0.00", "W -1.60 2.26 0.00", "W 0.00 2.21 -2.21", "W 0.00 -2.21 2.21", "W 0.00 -2.21 -2.21", "W 0.00 2.21 2.21", "W 3.13 0.00 0.00", "W -3.13 0.00 0.00"]}}, "run_times": ["PBEsol relaxation of the host alone in the dipole's cell, with a search for lower electronic states, in our DFT code (588 atoms): 131 s on one H200.", "a search of a defect's sites and shapes, with the learned potential PET-MAD, 2 runs (252 to 588 atoms): 74 to 182 s each on 16 vCPUs (Intel Xeon).", "PBEsol relaxation of the defect in the dipole's cell, with a search for lower electronic states, in our DFT code, 4 runs (588 atoms): 120 to 132 s each on one H100.", "PBEsol single point of the host alone in the dipole's cell, on a finer mesh, in our DFT code (588 atoms): 66 s on one H200.", "PBEsol single point of the defect in the dipole's cell, on a finer mesh, in our DFT code (588 atoms): 70 s on one H100.", "r²SCAN single point of the defect in the dipole's cell, with a search for lower electronic states, in our DFT code (588 atoms): 180 s on one H100.", "r²SCAN single point of the host alone in the dipole's cell, with a search for lower electronic states, in our DFT code (588 atoms): 182 s on one H200.", "RPBE single point of the defect in the dipole's cell, with a search for lower electronic states, in our DFT code (588 atoms): 105 s on one H100.", "RPBE single point of the host alone in the dipole's cell, with a search for lower electronic states, in our DFT code (588 atoms): 100 s on one H200.", "PBEsol relaxation of the host alone in the perfect supercell, with a search for lower electronic states, in our DFT code (252 atoms): 553 s on 16 vCPUs (AMD EPYC).", "PBEsol relaxation of the defect in the perfect supercell, with a search for lower electronic states, in our DFT code (252 atoms): 27 s on one H100.", "PBEsol single point of the host alone in the perfect supercell, on a finer mesh, in our DFT code (252 atoms): 38 s on one H200.", "PBEsol single point of the defect in the perfect supercell, on a finer mesh, in our DFT code (252 atoms): 27 s on one H100.", "r²SCAN single point of the defect in the perfect supercell, with a search for lower electronic states, in our DFT code (252 atoms): 36 s on one H100.", "r²SCAN single point of the host alone in the perfect supercell, with a search for lower electronic states, in our DFT code (252 atoms): 1,137 s on 16 vCPUs (AMD EPYC).", "RPBE single point of the defect in the perfect supercell, with a search for lower electronic states, in our DFT code (252 atoms): 23 s on one H100.", "RPBE single point of the host alone in the perfect supercell, with a search for lower electronic states, in our DFT code (252 atoms): 642 s on 16 vCPUs (AMD EPYC)."]}